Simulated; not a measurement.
{"step": "CH3NC(CH2)NCH3* → CH3NC(CH2)NCH2* + H*", "face": "MnP-type RhSi(011)", "method": "r²SCAN+rVV10 single points in two plane-wave PAW programs, our DFT code and VASP 6.6.1 (at 600 eV, mostly on its GW or hard potentials, with real-space projectors and from a rough start in RPBE), on a saddle and the minima on its two sides, as rev-vdW-DF2 made them from a learned potential's path. They share the slab of 96 atoms, the k-mesh and the smearing. Both values are without spin, so that they can be compared. rev-vdW-DF2 found no moment at the saddle, though r²SCAN may have a lower, magnetic state. The minima needn't be the lowest states of the reactants and products, and a star marks what is adsorbed. This tests the programs, and says nothing of the functional's own error.", "bonded": {"before": "C to 1 Rh; N to 1 Si (×2)", "top": "C to 1 Rh (×2); N to 1 Si (×2); H to 1 Rh", "after": "C to 1 Rh (×2); N to 1 Si (×2); H to 2 Rh"}, "top_above_the_minimum_before_it_eV": {"our DFT code": 1.017, "VASP": 1.018, "difference": "0.001 eV, 0.1% of their mean size"}, "top_above_the_minimum_after_it_eV": {"our DFT code": 0.177, "VASP": 0.179, "difference": "0.002 eV, 1.1% of their mean size"}, "run_times": ["r²SCAN+rVV10 single point on a slab in our DFT code, with a search for lower electronic states, 3 runs (110 atoms): 155 to 260 s each on 16 vCPUs (AMD EPYC, Intel Xeon)."]}